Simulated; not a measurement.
{"material": "Cmc2₁ WP₂(010) on Pnma Zr₃N₄(101)", "family": "metals on semiconductors and insulators", "design": {"substrate": "Zr3N4", "film": "WP2", "fit": 1}, "method": "One abrupt interface between two stoichiometric slabs in vacuum, at 0 K, with the film strained to the substrate. Indices are on the axes of each space group's standard setting. Each crystal was relaxed beforehand in r²SCAN+rVV10 in VASP. The learned potential PET-MAD ranked its faces and endings, and with D3 chose the arrangement, and but for magnetic metals and some other magnets set the film's thinning and inner displacements and each slab's far face, which DFT holds as they are. r²SCAN+rVV10 in our DFT code (PAW, 480 eV, dipole correction) relaxed up to 6 Å on each side of the interface, and the same atoms of each slab alone, for up to three pairs of endings. The values are those of the pair with the highest work of separation less the cost of its two cuts, which is the potential's less what the bare slabs gain in DFT. Band edges are those of the unstrained bulk crystals in HSE06, plus any spin–orbit shift from r²SCAN in VASP, lined up by the atoms' potentials in each slab's middle, and followed to the interface along any field there.", "check_against_measurements": {"summary": "The barriers were compared with published measurements on 249 pairs, whatever face was measured and with a pair's two barriers related by its measured gap, and were 0.45 eV off for electrons and 0.53 for holes (root mean square), with the largest misses on wide gaps. Their differences between two substrates under one metal beat predicting none, though for electrons only narrowly without the gaps of over 5 eV, but those between two metals on one substrate didn't: they were 0.44 eV off against 0.38, though 70% of those measured at 0.2 eV or more had the right sign. The works were compared with those of 62 pairs, mostly from liquid drops on ceramics or glass and then raised by 28% (the median by which the solid metals' calculated surface energies exceed their liquids' measured surface tensions), and were 0.76 J/m² too high on average, most of all on nitrides, SiC and diamond, and their differences were worse than predicting none (1.04 against 0.54 J/m²). The dipole is unchecked. Where two metals' barriers were calculated to differ by 0.65 eV or more, the measured difference was typically a third of that, so a ranking of metals is the calculation's, and may not hold in real contacts. The 25 electron barriers that were calculated at 0.6 eV or less, with 1.5 eV or more for holes, were 0.5 eV too low on average. About a fifth of the library was added after this comparison: most of its magnets, ordered alloys and semimetals, every crystal of over 24 atoms, and those with Pr, Nd or a noble gas. Eleven electron barriers with those metals, seven of them Cr's, were then 0.77 eV off, or 0.43 without Cr on BN, which was 2.2 eV too low. Three more were stopped unfinished.", "properties": {"electron barrier": {"bar": "missed, with an error in a change of substrate of 0.63 eV, against a bar of 0.40 and 1.31 for predicting no change", "least_change_taken_as_resolved": "0.65 eV"}, "hole barrier": {"bar": "missed, with an error in a change of substrate of 0.80 eV, against a bar of 0.40 and 1.71 for predicting no change", "least_change_taken_as_resolved": "0.8 eV"}}, "failed": {"a barrier's change between two metals on one substrate": "an error of 0.44 eV, against a bar of 0.40 and 0.38 for predicting no change", "work of separation": "an error in a change of 1.04 J/m², against a bar of 0.45 and 0.54 for predicting no change"}}, "known_limit": "Against measurements of liquid metals on crystals with a gap, this method's works of separation did worse than predicting no change. They are those of ideal, clean faces, and can be many times the measured ones, above all on diamond, SiC and nitrides.", "warnings": ["Only those faces of Zr₃N₄ that have small cells were tried, so it may have one of lower energy.", "Nothing tests how far the two crystals would react in time, or whether this interface could be grown. Other faces, endings or oxygen contents can give very different values."], "substrate": {"formula": "Zr3N4", "space_group": "Pnma", "lattice_lengths_A": [9.764, 3.279, 10.813], "face": "(101)", "cells_in_the_ending": 1, "outer_planes_before_relaxing": "N, Zr₂ at 0.9 Å, N₂ at 1.4 Å, ZrN₂ at 1.9 Å", "on_the_relaxed_bare_face": "each element's outermost atom lies at a depth of 0.0 Å for N and 0.8 Å for Zr", "hse06_gap_eV": 1.95, "r2scan_rvv10_gap_without_spin_orbit_coupling_eV": 1.4, "spin_orbit_coupling_included": true, "bare_ionisation_energy_eV": 5.1, "bare_electron_affinity_eV": 3.14}, "film": {"formula": "WP2", "space_group": "Cmc2_1", "lattice_lengths_A": [3.172, 11.144, 4.972], "face": "(010)", "cells_in_the_ending": 1, "outer_planes_before_relaxing": "P, WP at 1.3 Å", "on_the_relaxed_bare_face": "each element's outermost atom lies at a depth of 0.0 Å for P and 1.4 Å for W", "note": "The lattice lengths are the unstrained crystal's, and the bare levels the strained film's.", "bare_work_function_eV": 5.05}, "fit": "3 cells of WP₂(010) on 1 of Zr₃N₄(101), with [100] along [010], in 47.8 Å² and 166 atoms; the film is strained by +3.4% and −2.3% in the plane and −0.3% along its normal", "values": {"electron_barrier_eV": 0.97, "hole_barrier_eV": 0.98, "work_of_separation_J_per_m2": 1.51, "shortest_distance_across_A": 2.07, "interface_dipole_eV": 0.93}, "standard_errors": {}, "definitions": {"electron_barrier_eV": "The substrate's conduction edge less the Fermi level.", "hole_barrier_eV": "The Fermi level less the substrate's valence edge.", "work_of_separation_J_per_m2": "The energy to part the interface into two relaxed slabs, with the film still strained.", "shortest_distance_across_A": "The shortest distance between an atom of the substrate and one of the film.", "interface_dipole_eV": "How far joining raises the film's levels against the substrate's, from where a common vacuum level puts them."}, "search": ["the learned potential PET-MAD, with D3's dispersion, relaxed 32 placings, and has a work of separation of 1.69 J/m² for this one", "Zr₃N₄ ends, before relaxing and in one cell of its face, in N, Zr₂ at 0.9 Å, N₂ at 1.4 Å, ZrN₂ at 1.9 Å", "WP₂ ends, before relaxing and in one cell of its face, in P, WP at 1.3 Å"], "other_endings": [], "bonding": "shortest distance across 2.07 Å (W–N, the film's atom first); contacts within 1.17 times their covalent radii and 0.7 Å of both atoms' shortest: W–N 2.1 per nm² at 2.07 Å, P–Zr 8.4 per nm² at 2.69–3.01 Å", "structure": {"cell_A": [[3.279, 0.0, 0.0], [0.0, 14.57, 0.0], [0.0, 0.0, 60.48]], "symbols": "N Zr Zr N N Zr N N Zr N Zr N N Zr Zr N N Zr N Zr N N Zr N N Zr Zr N N Zr Zr N N Zr N N Zr N Zr N N Zr Zr N N Zr N Zr N N Zr N N Zr Zr N N Zr Zr N N Zr N N Zr N Zr N N Zr Zr N N Zr N Zr N N Zr N N Zr Zr N N Zr Zr N N Zr N N Zr N Zr N N Zr Zr N N Zr N Zr N N Zr N N Zr Zr N P W P P W P P W P P W P P W P P W P P W P P W P P W P P W P P W P P W P P W P P W P P W P P W P P W P P W P", "substrate_atoms": 112, "positions_from_the_learned_potential_A": [[2.46, 7.88, 7.17], [2.46, 5.96, 7.93], [0.82, 8.95, 7.97], [2.46, 10.61, 8.36], [2.46, 3.89, 8.56], [0.82, 12.12, 8.83], [2.46, 13.55, 8.85], [0.82, 6.22, 9.08], [2.46, 0.86, 9.65], [0.82, 8.76, 10.02], [0.82, 4.02, 9.88], [0.82, 1.89, 10.33], [0.82, 11.64, 10.82], [2.46, 9.77, 10.86], [0.82, 6.84, 11.19], [2.46, 5.14, 11.19], [2.46, 0.16, 11.58], [2.46, 12.65, 11.94], [2.46, 7.93, 11.98], [0.82, 1.16, 12.46], [2.46, 10.57, 12.95], [0.82, 3.22, 13.02], [2.46, 4.52, 13.22], [0.82, 13.14, 13.45], [0.82, 6.15, 13.71], [2.46, 7.76, 14.01], [0.82, 10.9, 14.22], [2.46, 1.22, 14.27], [0.82, 8.9, 14.97], [2.46, 13.8, 15.02], [0.82, 2.36, 15.23], [2.46, 3.98, 15.53], [2.46, 11.56, 15.79], [0.82, 5.61, 16.02], [2.46, 6.91, 16.22], [0.82, 14.13, 16.29], [2.46, 9.03, 16.79], [0.82, 2.24, 17.3], [0.82, 12.02, 17.37], [0.82, 9.97, 17.7], [0.82, 5.06, 18.08], [2.46, 3.24, 18.14], [0.82, 0.34, 18.34], [2.46, 13.09, 18.4], [2.46, 8.18, 18.79], [2.46, 6.13, 19.12], [2.46, 1.34, 19.19], [0.82, 9.12, 19.7], [2.46, 4.02, 20.19], [0.82, 11.24, 20.27], [2.46, 12.54, 20.47], [0.82, 6.6, 20.7], [0.82, 14.17, 20.96], [2.46, 1.22, 21.26], [0.82, 4.35, 21.47], [2.46, 9.25, 21.52], [0.82, 2.36, 22.22], [2.46, 7.25, 22.27], [0.82, 10.39, 22.47], [2.46, 12.0, 22.77], [2.46, 5.01, 23.04], [0.82, 13.63, 23.27], [2.46, 0.36, 23.47], [0.82, 7.58, 23.54], [2.46, 2.48, 24.04], [0.82, 10.27, 24.54], [0.82, 5.47, 24.62], [0.82, 3.43, 24.95], [0.82, 13.09, 25.33], [2.46, 11.27, 25.39], [0.82, 8.36, 25.59], [2.46, 6.54, 25.65], [2.46, 1.63, 26.03], [2.46, 14.16, 26.37], [2.46, 9.37, 26.44], [0.82, 2.58, 26.95], [2.46, 12.05, 27.44], [0.82, 4.7, 27.51], [2.46, 6.0, 27.71], [0.82, 0.05, 27.94], [0.82, 7.63, 28.21], [2.46, 9.24, 28.51], [0.82, 12.38, 28.71], [2.46, 2.7, 28.76], [0.82, 10.38, 29.47], [2.46, 0.71, 29.52], [0.82, 3.84, 29.72], [2.46, 5.46, 30.02], [2.46, 13.04, 30.29], [0.82, 7.09, 30.52], [2.46, 8.43, 30.72], [0.82, 0.96, 30.8], [2.46, 10.47, 31.32], [0.82, 3.67, 31.73], [0.82, 13.5, 31.83], [0.82, 11.43, 32.22], [0.82, 6.46, 32.51], [2.46, 4.74, 32.53], [0.82, 1.8, 32.88], [2.46, 14.51, 32.89], [2.46, 9.72, 33.45], [2.46, 7.59, 33.75], [2.46, 2.86, 33.65], [0.82, 10.71, 34.22], [2.46, 5.33, 34.61], [0.82, 12.7, 34.82], [2.46, 14.07, 34.91], [0.82, 7.72, 35.07], [0.82, 1.12, 35.07], [2.46, 2.61, 35.69], [0.82, 5.75, 35.75], [0.82, 3.59, 36.75], [2.46, 12.79, 53.31], [0.82, 11.58, 51.89], [2.46, 9.67, 51.94], [2.46, 12.15, 50.18], [0.82, 13.98, 50.02], [2.46, 10.54, 48.77], [0.82, 12.98, 47.69], [2.46, 11.57, 46.47], [0.82, 9.72, 46.24], [0.82, 12.16, 44.68], [2.46, 14.01, 44.44], [0.82, 10.57, 43.22], [2.46, 12.96, 42.17], [0.82, 11.57, 40.88], [2.46, 9.77, 40.78], [2.46, 12.08, 38.95], [0.82, 13.95, 39.06], [2.46, 10.39, 37.5], [2.46, 3.08, 53.31], [0.82, 1.86, 51.89], [2.46, 14.53, 51.94], [2.46, 2.43, 50.18], [0.82, 4.27, 50.02], [2.46, 0.83, 48.77], [0.82, 3.27, 47.69], [2.46, 1.86, 46.47], [0.82, 0.01, 46.24], [0.82, 2.44, 44.68], [2.46, 4.29, 44.44], [0.82, 0.85, 43.22], [2.46, 3.3, 42.11], [0.82, 1.85, 40.89], [2.46, 14.55, 40.76], [2.46, 2.29, 39.07], [0.82, 4.19, 38.77], [2.46, 0.57, 37.69], [2.46, 7.94, 53.31], [0.82, 6.72, 51.89], [2.46, 4.82, 51.94], [2.46, 7.29, 50.18], [0.82, 9.12, 50.02], [2.46, 5.69, 48.77], [0.82, 8.13, 47.69], [2.46, 6.71, 46.47], [0.82, 4.86, 46.24], [0.82, 7.3, 44.68], [2.46, 9.15, 44.44], [0.82, 5.71, 43.22], [2.46, 8.13, 42.16], [0.82, 6.72, 40.93], [2.46, 4.83, 40.6], [2.46, 7.46, 39.15], [0.82, 9.27, 39.04], [2.46, 5.81, 37.85]], "relaxed_positions_A": [[2.46, 7.88, 7.17], [2.46, 5.96, 7.93], [0.82, 8.95, 7.97], [2.46, 10.61, 8.36], [2.46, 3.89, 8.56], [0.82, 12.12, 8.83], [2.46, 13.55, 8.85], [0.82, 6.22, 9.08], [2.46, 0.86, 9.65], [0.82, 8.76, 10.02], [0.82, 4.02, 9.88], [0.82, 1.89, 10.33], [0.82, 11.64, 10.82], [2.46, 9.77, 10.86], [0.82, 6.84, 11.19], [2.46, 5.14, 11.19], [2.46, 0.16, 11.58], [2.46, 12.65, 11.94], [2.46, 7.93, 11.98], [0.82, 1.16, 12.46], [2.46, 10.57, 12.95], [0.82, 3.22, 13.02], [2.46, 4.52, 13.22], [0.82, 13.14, 13.45], [0.82, 6.15, 13.71], [2.46, 7.76, 14.01], [0.82, 10.9, 14.22], [2.46, 1.22, 14.27], [0.82, 8.9, 14.97], [2.46, 13.8, 15.02], [0.82, 2.36, 15.23], [2.46, 3.98, 15.53], [2.46, 11.56, 15.79], [0.82, 5.61, 16.02], [2.46, 6.91, 16.22], [0.82, 14.13, 16.29], [2.46, 9.03, 16.79], [0.82, 2.24, 17.3], [0.82, 12.02, 17.37], [0.82, 9.97, 17.7], [0.82, 5.06, 18.08], [2.46, 3.24, 18.14], [0.82, 0.34, 18.34], [2.46, 13.09, 18.4], [2.46, 8.18, 18.79], [2.46, 6.13, 19.12], [2.46, 1.34, 19.19], [0.82, 9.12, 19.7], [2.46, 4.02, 20.19], [0.82, 11.24, 20.27], [2.46, 12.54, 20.47], [0.82, 6.6, 20.7], [0.82, 14.17, 20.96], [2.46, 1.22, 21.26], [0.82, 4.35, 21.47], [2.46, 9.25, 21.52], [0.82, 2.36, 22.22], [2.46, 7.25, 22.27], [0.82, 10.39, 22.47], [2.46, 12.0, 22.77], [2.46, 5.01, 23.04], [0.82, 13.63, 23.27], [2.46, 0.36, 23.47], [0.82, 7.58, 23.54], [2.46, 2.48, 24.04], [0.82, 10.27, 24.54], [0.82, 5.47, 24.62], [0.82, 3.43, 24.95], [0.82, 13.09, 25.33], [2.46, 11.27, 25.39], [0.82, 8.36, 25.59], [2.46, 6.54, 25.65], [2.46, 1.63, 26.03], [2.46, 14.16, 26.37], [2.46, 9.37, 26.44], [0.82, 2.58, 26.95], [2.46, 12.05, 27.44], [0.82, 4.7, 27.51], [2.46, 6.0, 27.71], [0.82, 0.05, 27.94], [0.82, 7.63, 28.21], [2.46, 9.24, 28.51], [0.82, 12.38, 28.71], [2.46, 2.7, 28.76], [0.82, 10.38, 29.47], [2.46, 0.71, 29.52], [0.82, 3.84, 29.72], [2.46, 5.46, 30.02], [2.46, 13.04, 30.29], [0.82, 7.09, 30.52], [2.46, 8.42, 30.78], [0.82, 0.97, 30.79], [2.46, 10.5, 31.31], [0.82, 3.69, 31.73], [0.82, 13.51, 31.83], [0.82, 11.45, 32.21], [0.82, 6.47, 32.52], [2.46, 4.76, 32.53], [0.82, 1.83, 32.86], [2.46, 14.51, 32.9], [2.46, 9.78, 33.47], [2.46, 7.68, 33.69], [2.46, 2.86, 33.62], [0.82, 10.76, 34.21], [2.46, 5.3, 34.63], [0.82, 12.74, 34.87], [2.46, 14.09, 34.91], [0.82, 7.79, 35.02], [0.82, 1.17, 35.11], [2.46, 2.67, 35.66], [0.82, 5.83, 35.71], [0.82, 3.63, 36.81], [2.46, 12.81, 53.34], [0.83, 11.59, 51.92], [2.47, 9.69, 51.97], [2.47, 12.16, 50.21], [0.82, 13.99, 50.05], [2.46, 10.56, 48.8], [0.82, 13.0, 47.72], [2.46, 11.58, 46.5], [0.82, 9.73, 46.27], [0.82, 12.17, 44.71], [2.46, 14.02, 44.47], [0.82, 10.58, 43.25], [2.46, 12.97, 42.19], [0.82, 11.55, 40.92], [2.46, 9.75, 40.78], [2.46, 12.04, 39.0], [0.82, 13.96, 39.02], [2.46, 10.41, 37.48], [2.46, 3.09, 53.34], [0.83, 1.88, 51.92], [2.47, 14.54, 51.97], [2.47, 2.45, 50.21], [0.82, 4.28, 50.05], [2.46, 0.84, 48.8], [0.82, 3.28, 47.72], [2.46, 1.87, 46.5], [0.82, 0.02, 46.27], [0.82, 2.46, 44.71], [2.46, 4.31, 44.47], [0.82, 0.87, 43.25], [2.46, 3.31, 42.14], [0.82, 1.84, 40.92], [2.46, 14.53, 40.75], [2.46, 2.32, 39.11], [0.82, 4.24, 38.79], [2.46, 0.63, 37.71], [2.46, 7.95, 53.34], [0.83, 6.73, 51.92], [2.47, 4.83, 51.97], [2.47, 7.3, 50.21], [0.82, 9.14, 50.05], [2.46, 5.7, 48.8], [0.82, 8.14, 47.72], [2.46, 6.73, 46.5], [0.82, 4.88, 46.27], [0.82, 7.31, 44.71], [2.46, 9.16, 44.47], [0.82, 5.72, 43.25], [2.46, 8.15, 42.2], [0.82, 6.73, 40.97], [2.46, 4.85, 40.64], [2.46, 7.45, 39.2], [0.82, 9.27, 39.0], [2.46, 5.84, 37.84]], "largest_force_eV_per_A": 0.078}, "run_times": ["structure search with the learned potential PET-MAD and D3 (166 atoms): 349 s on 16 vCPUs (AMD EPYC).", "r²SCAN+rVV10 potentials and edges of a bulk crystal in our DFT code (28 atoms): 6 s on 16 vCPUs (AMD EPYC).", "HSE06 band edges of a bulk crystal in our DFT code (28 atoms): 8 s on 60 vCPUs (Intel Xeon).", "r²SCAN+rVV10 relaxation of a slab in our DFT code, 3 runs (54 to 166 atoms): 90 to 1,469 s each on 16 vCPUs (AMD EPYC, Intel Xeon).", "r²SCAN+rVV10 single point of a slab in our DFT code, 3 runs (54 to 166 atoms): 17 to 504 s each on 16 vCPUs (AMD EPYC, Intel Xeon)."]}